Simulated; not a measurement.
{"series": "added H (1/2 for each (1×1) cell), on bare (100) faces of the class: metallic nitride", "what_changes": "the material, and with it the slab's cell and thickness", "about": "These values are gathered from the members' own records, and the series may have further members that aren't given here. A pair of members is compared in the methods that have both. The methods disagree on it if two put it in opposite orders, each by more than any stated margin, and it's otherwise too close to tell if one is within that margin. Signs are counted likewise. A percentage is null where the mean size is within the margin. Agreement between methods doesn't show that they're right.", "quantities": [{"quantity": "the mean energy of 1/2 H₂(g) → H(surface), in eV", "methods_and_checks": [{"for": ["bare HfN(100), at 4.9 per nm²", "bare NbN(100), at 5.2 per nm²", "bare TiN(100), at 5.6 per nm²", "bare VN(100), at 6.0 per nm²", "bare ZrN(100), at 4.8 per nm²"], "about": "r²SCAN+rVV10, on the lowest structures that a search on learned potentials and DFT's relaxations found. A mean or a change counts from the starting surface. RPBE and rev-vdW-DF2 are single points on the r²SCAN+rVV10 structures and lattice, and of those only rev-vdW-DF2 has dispersion. The cell keeps the untreated lattice, so a modified layer can be strained. Energies have no zero-point, thermal or spin–orbit terms, and none is a barrier. These values haven't been checked against measurements."}, {"for": ["bare cubic TaN(100), at 5.2 per nm²"], "about": "r²SCAN+rVV10, on the lowest structures that a search on learned potentials and DFT's relaxations found. A mean or a change counts from the starting surface. RPBE and rev-vdW-DF2 are single points on the r²SCAN+rVV10 structures and lattice, and of those only rev-vdW-DF2 has dispersion. The cell keeps the untreated lattice, so a modified layer can be strained. Energies have no zero-point, thermal or spin–orbit terms, and none is a barrier. These values haven't been checked against measurements. "}], "members": [{"member": "bare HfN(100), at 4.9 per nm²", "note": "The added atoms lie on the surface, and break none of its back bonds. Its own record lists a doubt.", "r²SCAN+rVV10": -0.46, "RPBE": -0.21, "rev-vdW-DF2": -0.26}, {"member": "bare NbN(100), at 5.2 per nm²", "note": "Back bonds broken in the cell: 3. Added atoms that lie beneath a neighbour, other than H on N, O or a halogen: 0.", "r²SCAN+rVV10": -0.06, "RPBE": 0.08, "rev-vdW-DF2": 0.0}, {"member": "bare TiN(100), at 5.6 per nm²", "note": "Back bonds broken in the cell: 3. Added atoms that lie beneath a neighbour, other than H on N, O or a halogen: 0.", "r²SCAN+rVV10": 0.12, "RPBE": 0.22, "rev-vdW-DF2": 0.16}, {"member": "bare VN(100), at 6.0 per nm²", "note": "Back bonds broken in the cell: 4. Added atoms that lie beneath a neighbour, other than H on N, O or a halogen: 0. Formed, and still on the surface: 1 NH₃ (1 bonded to an atom of the surface). Its own record lists a doubt.", "r²SCAN+rVV10": -0.09, "RPBE": -0.05, "rev-vdW-DF2": -0.08}, {"member": "bare ZrN(100), at 4.8 per nm²", "note": "Back bonds broken in the cell: 1. Added atoms that lie beneath a neighbour: 0.", "r²SCAN+rVV10": -0.14, "RPBE": 0.12, "rev-vdW-DF2": 0.01}, {"member": "bare cubic TaN(100), at 5.2 per nm²", "note": "The added atoms lie on the surface, and break none of its back bonds. Its own record lists a doubt.", "r²SCAN+rVV10": -0.41, "RPBE": -0.2, "rev-vdW-DF2": -0.28}], "agreement": {"margin": 0.03, "all methods": {"on_each_member's_sign": {"agree": 4, "disagree": 2}, "on_each_pair's_order": {"agree": 11, "disagree": 2, "too_close_to_tell": 2}}, "RPBE against r²SCAN+rVV10": {"on_each_member's_sign": {"agree": 4, "disagree": 2}, "on_each_pair's_order": {"agree": 11, "disagree": 2, "too_close_to_tell": 2}, "mean_difference": 0.167, "mean_absolute_difference_as_percent_of_the_mean_size": 78.1, "mean_absolute_difference_in_changes_between_members_as_percent_of_their_mean_size": 40.5}, "rev-vdW-DF2 against r²SCAN+rVV10": {"on_each_member's_sign": {"agree": 4, "disagree": 0, "too_close_to_tell": 2}, "on_each_pair's_order": {"agree": 11, "disagree": 1, "too_close_to_tell": 3}, "mean_difference": 0.0983, "mean_absolute_difference_as_percent_of_the_mean_size": 46.1, "mean_absolute_difference_in_changes_between_members_as_percent_of_their_mean_size": 33.8}}}, {"quantity": "the change of the work function, in eV", "methods_and_checks": [{"for": ["bare HfN(100), at 4.9 per nm²"], "about": "r²SCAN+rVV10, on the lowest structures that a search on learned potentials and DFT's relaxations found. A mean or a change counts from the starting surface. RPBE and rev-vdW-DF2 are single points on the r²SCAN+rVV10 structures and lattice, and of those only rev-vdW-DF2 has dispersion. The cell keeps the untreated lattice, so a modified layer can be strained. Energies have no zero-point, thermal or spin–orbit terms, and none is a barrier. These values haven't been checked against measurements."}, {"for": ["bare NbN(100), at 5.2 per nm²", "bare TiN(100), at 5.6 per nm²", "bare VN(100), at 6.0 per nm²", "bare ZrN(100), at 4.8 per nm²"], "about": "r²SCAN+rVV10, on the lowest structures that a search on learned potentials and DFT's relaxations found. A mean or a change counts from the starting surface. RPBE and rev-vdW-DF2 are single points on the r²SCAN+rVV10 structures and lattice, and of those only rev-vdW-DF2 has dispersion. The cell keeps the untreated lattice, so a modified layer can be strained. Energies have no zero-point, thermal or spin–orbit terms, and none is a barrier. These values haven't been checked against measurements. A rebuilt layer's shift of levels depends on the structure that its search ended in, which all the methods share. In 76 such layers a second search moved it by a mean 22% (0.24 eV) in r²SCAN+rVV10, and by up to 2 eV, with a change of sign. It moved 78 plain overlayers' shifts by a mean 4%, and seven of those by 0.05 to 0.5 eV."}, {"for": ["bare cubic TaN(100), at 5.2 per nm²"], "about": "r²SCAN+rVV10, on the lowest structures that a search on learned potentials and DFT's relaxations found. A mean or a change counts from the starting surface. RPBE and rev-vdW-DF2 are single points on the r²SCAN+rVV10 structures and lattice, and of those only rev-vdW-DF2 has dispersion. The cell keeps the untreated lattice, so a modified layer can be strained. Energies have no zero-point, thermal or spin–orbit terms, and none is a barrier. These values haven't been checked against measurements. "}], "members": [{"member": "bare HfN(100), at 4.9 per nm²", "note": "Its own record lists a doubt.", "r²SCAN+rVV10": 2.7, "RPBE": 2.82, "rev-vdW-DF2": 2.57}, {"member": "bare NbN(100), at 5.2 per nm²", "r²SCAN+rVV10": 0.26, "RPBE": 0.28, "rev-vdW-DF2": 0.19}, {"member": "bare TiN(100), at 5.6 per nm²", "r²SCAN+rVV10": 0.55, "RPBE": 0.58, "rev-vdW-DF2": 0.48}, {"member": "bare VN(100), at 6.0 per nm²", "note": "Its own record lists a doubt.", "r²SCAN+rVV10": -1.18, "RPBE": -1.11, "rev-vdW-DF2": -1.15}, {"member": "bare ZrN(100), at 4.8 per nm²", "r²SCAN+rVV10": 1.39, "RPBE": 1.42, "rev-vdW-DF2": 1.25}, {"member": "bare cubic TaN(100), at 5.2 per nm²", "note": "Its own record lists a doubt.", "r²SCAN+rVV10": 1.99, "RPBE": 1.99, "rev-vdW-DF2": 1.8}], "agreement": {"margin": 0.03, "all methods": {"on_each_member's_sign": {"agree": 6, "disagree": 0}, "on_each_pair's_order": {"agree": 15, "disagree": 0}}, "RPBE against r²SCAN+rVV10": {"on_each_member's_sign": {"agree": 6, "disagree": 0}, "on_each_pair's_order": {"agree": 15, "disagree": 0}, "mean_difference": 0.045, "mean_absolute_difference_as_percent_of_the_mean_size": 3.3, "mean_absolute_difference_in_changes_between_members_as_percent_of_their_mean_size": 2.9}, "rev-vdW-DF2 against r²SCAN+rVV10": {"on_each_member's_sign": {"agree": 6, "disagree": 0}, "on_each_pair's_order": {"agree": 15, "disagree": 0}, "mean_difference": -0.095, "mean_absolute_difference_as_percent_of_the_mean_size": 7.8, "mean_absolute_difference_in_changes_between_members_as_percent_of_their_mean_size": 5.4}}}]}